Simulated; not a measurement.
{"formula": "Ta3FeAl2C", "space_group": "Fd-3m", "property": "plasma frequency and Fermi velocity", "method": {"name": "r²SCAN", "program": "The DFT code and BoltzTraP2 26.3.1", "known_error": "In our tests on 28 metals, its plasma frequencies missed the measured ones by 13% in the median and were mostly too high, most of all in the magnets Fe and FeSn, at 1.7 and 2.6 times the measured."}, "notes": ["BoltzTraP2 interpolated the bands from 621 irreducible k-points. The sums over the Fermi surface are at 300 K, without spin–orbit coupling, averaged over magnetic domains. The plasma frequency is Drude's, unscreened. All electrons are taken to have one mean free path λ, which isn't calculated. Correlations that make electrons heavier are left out.", "These are the figures of the magnetic order that is given, and can change much with that order.", "The remaining notes are on the crystal's structure and ground state.", "r²SCAN can give a metal moments that are too large, or that the real one lacks, and can choose the wrong order."], "values": {"plasma_frequency_eV": 1.84, "rms_fermi_velocity_1e5_m_per_s": 2.81, "resistivity_times_mean_free_path_1e-16_ohm_m2": 44.5}, "structure": {"origin_choice": 2, "cell": {"a": 11.573}, "sites": [["Ta", "48f", 0.433, 0.125, 0.125], ["Fe", "16c", 0, 0, 0], ["Al", "32e", 0.2073, 0.2073, 0.2073], ["C", "16d", 0.5, 0.5, 0.5]], "relaxed_in": "r²SCAN", "starting_structure": "a guess, made by putting other elements into another crystal's structure, and relaxing or resizing it with learned potentials"}, "ground_state": {"method": "r²SCAN", "program": "dft", "energy_above_hull_meV_per_atom": 0, "magnetic_order": "antiferromagnetic"}, "notes_on_the_results": {"notes": ["On their own k-mesh, these sums have 0.23 states per eV and atom at the Fermi level."]}, "run_times": {"this_property": ["r²SCAN single point with band energies, 8 runs (28 atoms, 6×6×6 k-mesh, spin-polarised): from 47 s (bands at 38 k-points) to 2.0 min (bands at 320 k-points) on 16 vCPUs (AMD EPYC), summing to 11 min.", "BoltzTraP2, band interpolation and Boltzmann transport, 4 runs (28 atoms, 24 bands): from 4 s (38 irreducible k-points) to 9 s (621 irreducible k-points) on 4 vCPUs (AMD EPYC), summing to 21 s.", "Together these used 3.0 vCPU-hours."]}}